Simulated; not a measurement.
{"series": "Ordered monolayers: R–C≡CH → RCC* + ½ H₂; bare Ni(111); 5.50 molecules per nm²", "what_changes": "the tail", "about": "These values are gathered from the members' own records, and the series may have further members that aren't given here. A pair of members is compared in the methods that have both. The methods disagree on it if two put it in opposite orders, each by more than any stated margin, and it's otherwise too close to tell if one is within that margin. Signs are counted likewise. A percentage is null where the mean size is within the margin. Agreement between methods doesn't show that they're right.", "quantities": [{"quantity": "the energy of the equation, per molecule, in eV", "methods_and_checks": ["Plane-wave PAW DFT in VASP 6.6.1, at 0 K with no vibrations. rev-vdW-DF2 relaxed the structures, and r²SCAN+rVV10, optB88-vdW and BEEF-vdW are single points on those. These calculations missed our marks against measured monolayers, as their changes of work function are off by 69 to 87%, mostly too negative, and their energies are unchecked. A second, harder search of 55 random layers found a packing over 0.1 eV lower for 3 of them, by up to 0.3 eV (16%). It moved their changes of work function, which depend strongly on the packing, by about 0.14 eV (12%) on average, and by up to 1.6 eV."], "members": [{"member": "R = octyl", "rev-vdW-DF2": -2.42, "r²SCAN+rVV10": -2.57, "optB88-vdW": -2.54, "BEEF-vdW": -1.59}, {"member": "R = dodecyl", "rev-vdW-DF2": -2.76, "r²SCAN+rVV10": -2.91, "optB88-vdW": -3.03, "BEEF-vdW": -1.86}, {"member": "R = octadecyl", "rev-vdW-DF2": -3.29, "r²SCAN+rVV10": -3.46, "optB88-vdW": -3.77, "BEEF-vdW": -2.22}], "agreement": {"margin": 0.1, "all methods": {"on_each_member's_sign": {"agree": 3, "disagree": 0}, "on_each_pair's_order": {"agree": 3, "disagree": 0}}, "r²SCAN+rVV10 against rev-vdW-DF2": {"on_each_member's_sign": {"agree": 3, "disagree": 0}, "on_each_pair's_order": {"agree": 3, "disagree": 0}, "mean_difference": -0.157, "mean_absolute_difference_as_percent_of_the_mean_size": 5.5, "mean_absolute_difference_in_changes_between_members_as_percent_of_their_mean_size": 2.3}, "optB88-vdW against rev-vdW-DF2": {"on_each_member's_sign": {"agree": 3, "disagree": 0}, "on_each_pair's_order": {"agree": 3, "disagree": 0}, "mean_difference": -0.29, "mean_absolute_difference_as_percent_of_the_mean_size": 10.3, "mean_absolute_difference_in_changes_between_members_as_percent_of_their_mean_size": 41.4}, "BEEF-vdW against rev-vdW-DF2": {"on_each_member's_sign": {"agree": 3, "disagree": 0}, "on_each_pair's_order": {"agree": 3, "disagree": 0}, "mean_difference": 0.933, "mean_absolute_difference_as_percent_of_the_mean_size": 33.1, "mean_absolute_difference_in_changes_between_members_as_percent_of_their_mean_size": 27.6}}}, {"quantity": "the change of work function, in eV", "methods_and_checks": ["Plane-wave PAW DFT in VASP 6.6.1, at 0 K with no vibrations. rev-vdW-DF2 relaxed the structures, and r²SCAN+rVV10, optB88-vdW and BEEF-vdW are single points on those. These calculations missed our marks against measured monolayers, as their changes of work function are off by 69 to 87%, mostly too negative, and their energies are unchecked. A second, harder search of 55 random layers found a packing over 0.1 eV lower for 3 of them, by up to 0.3 eV (16%). It moved their changes of work function, which depend strongly on the packing, by about 0.14 eV (12%) on average, and by up to 1.6 eV."], "members": [{"member": "R = octyl", "rev-vdW-DF2": -1.53, "r²SCAN+rVV10": -1.28, "optB88-vdW": -1.47, "BEEF-vdW": -1.32}, {"member": "R = dodecyl", "rev-vdW-DF2": -1.53, "r²SCAN+rVV10": -1.26, "optB88-vdW": -1.47, "BEEF-vdW": -1.33}, {"member": "R = octadecyl", "rev-vdW-DF2": -1.52, "r²SCAN+rVV10": -1.29, "optB88-vdW": -1.47, "BEEF-vdW": -1.32}], "agreement": {"margin": 0.3, "all methods": {"on_each_member's_sign": {"agree": 3, "disagree": 0}, "on_each_pair's_order": {"agree": 0, "disagree": 0, "too_close_to_tell": 3}}, "r²SCAN+rVV10 against rev-vdW-DF2": {"on_each_member's_sign": {"agree": 3, "disagree": 0}, "on_each_pair's_order": {"agree": 0, "disagree": 0, "too_close_to_tell": 3}, "mean_difference": 0.25, "mean_absolute_difference_as_percent_of_the_mean_size": 16.4, "mean_absolute_difference_in_changes_between_members_as_percent_of_their_mean_size": null}, "optB88-vdW against rev-vdW-DF2": {"on_each_member's_sign": {"agree": 3, "disagree": 0}, "on_each_pair's_order": {"agree": 0, "disagree": 0, "too_close_to_tell": 3}, "mean_difference": 0.0567, "mean_absolute_difference_as_percent_of_the_mean_size": 3.7, "mean_absolute_difference_in_changes_between_members_as_percent_of_their_mean_size": null}, "BEEF-vdW against rev-vdW-DF2": {"on_each_member's_sign": {"agree": 3, "disagree": 0}, "on_each_pair's_order": {"agree": 0, "disagree": 0, "too_close_to_tell": 3}, "mean_difference": 0.203, "mean_absolute_difference_as_percent_of_the_mean_size": 13.3, "mean_absolute_difference_in_changes_between_members_as_percent_of_their_mean_size": null}}}]}